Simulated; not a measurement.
{"reaction": "TaBr5 + Al(CH3)3 → Ta(CH3)Br4 + Al(CH3)2Br", "what": "Exchange of ligands in the gas: Br on Ta changes places with CH3 on the Al of Al(CH3)3.", "about": "One reaction of two uncharged molecules in the gas. The first is a precursor for atomic layer or chemical vapour deposition, a fragment of one or the product of its earlier exchanges, and the other a co-reactant, etchant, by-product or radical that it may meet. Such reactions run where doses overlap, and are only analogues of those on a surface. The reaction was listed by rule, so the same pair may react faster in another way, and its molecules may never have been made. Each is taken as a monomer, though some, such as BH3 and many of Al's, dimerise. Formulas show which atoms are joined, and no multiple bonds.", "method": {"program": "PySCF 2.15.1, in Gaussian basis sets with density fitting. Elements beyond Kr have scalar-relativistic core potentials, and lighter ones no relativity.", "search": "The learned potential OrbMol-v2 searched each molecule's shapes, conformers and spins. It sought the path from random guesses with the bonds half made, and by drawing the free molecules together, and followed each saddle down on both sides. Isomers of one complex are taken to interconvert freely.", "structures": "The lowest few forms of each molecule and the lowest path's saddles were relaxed in ωB97X-D3(BJ), in def2-TZVP with def2-SVP on C and H. So were that path's intermediates, and the reactants' complex and the deepest one where the potential binds them by over 34 kJ/mol, in one whole spin. That functional also gave the harmonic vibrations (by finite differences), the dipoles, the Mayer bond orders and the Hirshfeld charges, whose free atoms are spherical, spin-restricted Hartree–Fock ones.", "energies": "Single points on those structures in def2-TZVPD, with no counterpoise correction. ωB97M-V is the main method, and each molecule has the spin that is lowest in it. Open shells are unrestricted, and so is a singlet saddle, pair's complex or molecule with a partly filled d shell, where ωB97X-D3(BJ) finds that lower. Those states were tested for stability only in that functional, from which the others start. The d⁰ molecules of Cr, Ru and Os were tested too, unless a doubt says otherwise, but are taken as open shells only where all four functionals prefer that by 8 kJ/mol or more, since exact exchange favours it. Other singlet molecules are restricted and untested. r²SCAN has no exact exchange, and usually puts barriers too low. Spin–orbit coupling is left out, but for the levels of free O, OH and halogen atoms, which are from separate first-order PBE0 runs in our DFT code.", "CCSD(T)": "On restricted Hartree–Fock orbitals with a frozen core, in def2-TZVPP, plus MP2's change on going to def2-QZVPP. It isn't extrapolated to a complete basis. Transition metals' outer s and p shells, and the d shells of Ga to Br and In to I, are correlated in these valence bases with no counterpoise correction, which overbinds their saddles and complexes (by up to 26 kJ/mol, or 39%, in a few tests in MP2).", "thermal_terms": "Ideal gases at 1 bar, of rigid rotors with unscaled harmonic vibrations, each in one conformer. The entropy of modes under about 100 cm⁻¹ is damped by Grimme's formula. All the methods share these terms.", "rates": "Transition-state theory from the free reactants over each saddle, with Eckart's tunnelling. That is in series with their meeting, as hard spheres 5 Å across, and with the products' parting, by detailed balance with such a meeting (or for a single product, with its falling apart at kT/h). They're forward rates, in the limit of high pressure, with any complex in a steady state. An error of 10 kJ/mol changes one eightfold at 300 °C. The shared entropies' error can be tenfold too, and isn't in the spread."}, "known_errors": ["Against measurements on small molecules, ωB97M-V missed three of our five marks. Its reaction enthalpies are off by 7 kJ/mol on average (8%) in 27 cases with no transition metal, which passed, and by 20 (24%) in 14 with one, which missed. Its 16 rates of abstraction are off threefold on average, which passed. Its 12 other rates are off twentyfold, and their changes between like cases by 106%, which missed. The worst are its only two of transition metals: Ti(NMe2)4 with NH3 is ten million times too slow, for no known reason, and Fe(CO)4 with H2, which changes spin, 20,000 times too fast. Its 20 activation energies are off by 7 kJ/mol (42%), which missed. In that order CCSD(T), which lacks that Ti case, is off by 6%, 16%, elevenfold, eightfold and 21%. Four more cases have no calculated rate. Nearly all the rates are of silanes and germanes, and none is of Mo, W, Ru, Rh or Ir, nor of an exchange between centres, a silylation, an addition to an oxo or a transfer of O.", "In 47 random cases with a rate, most of them small, a separate search from other random starts gave one over ten times higher in 1 (2%), by 300,000 times, and over ten times lower in 2.", "DFT refines only the potential's lowest saddle for a stage, unless that fails. "], "molecules": {"TaBr5": {"spin": "singlet", "reacting_bonds": ["Ta–Br 2.46 Å, order 1.15"], "charges_e": ["Ta +0.48"], "dipole_D": 0.01, "symmetry_number": 6}, "Al(CH3)3": {"spin": "singlet", "reacting_bonds": ["Al–C 1.96 Å, order 1.05"], "dipole_D": 0.01, "symmetry_number": 6}, "Ta(CH3)Br4": {"spin": "singlet", "reacting_bonds": ["Ta–C 2.13 Å, order 1.13"], "charges_e": ["Ta +0.54"], "dipole_D": 1.23, "symmetry_number": 2}, "Al(CH3)2Br": {"spin": "singlet", "reacting_bonds": ["Al–Br 2.27 Å, order 1.12"], "charges_e": ["Al +0.55"], "dipole_D": 2.3, "symmetry_number": 2}}, "reaction_enthalpy_at_298_K_kJ_mol": {"ωB97M-V": -47.3, "PW6B95-D3(BJ)": -37.3, "PBE0-D3(BJ)": -40.4, "r²SCAN-D4": -39.3, "CCSD(T)": -43.5, "range": "10.0 kJ/mol, 24% of their mean size", "signs": "agree"}, "of_which_zero_point_kJ_mol": 2.8, "reaction_entropy_at_298_K_J_mol_K": 21.1, "ωB97M-V_reaction_free_energy_at_1_bar_kJ_mol": {"100 °C": -55.4, "200 °C": -57.8, "300 °C": -60.3, "400 °C": -62.7}, "paths": [{"whole_spin": "singlet", "tries": 64, "path": "The lowest found. A lower one may exist.", "stages": [{"no_barrier": "On the potential the free reactants can fall together into an intermediate with both the old and the new bonds with no barrier. ωB97X-D3(BJ) single points at 26 places on that approach, from +3 to -107 kJ/mol over those molecules in their lowest spins, show none over 4 kJ/mol, though one between two of them wouldn't show, and that functional and basis tend to bind more than ωB97M-V does."}, {"no_barrier": "On the potential the free products can fall together into an intermediate with both the old and the new bonds with no barrier. ωB97X-D3(BJ) single points at 22 places on that approach, from +4 to -70 kJ/mol over those molecules in their lowest spins, show none over 4 kJ/mol, though one between two of them wouldn't show, and that functional and basis tend to bind more than ωB97M-V does."}], "lowest_complexes_found": [{"what": "the products' complex", "enthalpy_over_the_free_reactants_at_298_K_kJ_mol": {"ωB97M-V": -122.4, "PW6B95-D3(BJ)": -116.0, "PBE0-D3(BJ)": -114.5, "r²SCAN-D4": -102.8, "range": "19.6 kJ/mol, 17% of their mean size", "signs": "agree"}, "entropy_at_298_K_J_mol_K": -164.4, "parting": ["Ta–Br 2.74 Å, order 0.54", "Al–C 5.26 Å, order 0.00"], "forming": ["Ta–C 2.13 Å, order 1.18", "Al–Br 2.44 Å, order 0.61"], "other_bonds_between_the_two": ["Br–Al 2.45 Å, order 0.57"], "charge_on_the_first_reactants_atoms_e": 0.07}, {"what": "an intermediate with both the old and the new bonds", "enthalpy_over_the_free_reactants_at_298_K_kJ_mol": {"ωB97M-V": -76.5, "PW6B95-D3(BJ)": -81.9, "PBE0-D3(BJ)": -77.7, "r²SCAN-D4": -66.6, "range": "15.3 kJ/mol, 20% of their mean size", "signs": "agree"}, "entropy_at_298_K_J_mol_K": -190.0, "parting": ["Ta–Br 2.67 Å, order 0.63", "Al–C 2.13 Å, order 0.51"], "forming": ["Ta–C 2.35 Å, order 0.69", "Al–Br 2.40 Å, order 0.58"], "other_bonds_between_the_two": ["Ta–H 2.29 Å, order 0.12"], "charge_on_the_first_reactants_atoms_e": 0.04}]}], "rates": {"no_saddle": "The methods enter only by the reaction's free energy, so their agreement says nothing of the rate's error.", "°C": [100, 200, 300, 400], "log10_rate_constant_cm3_per_molecule_and_s": {"hard spheres": [-9.6, -9.5, -9.5, -9.4]}, "ωB97M-V_log10_chance_per_collision": [0.0, 0.0, 0.0, 0.0], "ωB97M-V_limited_at_300_°C_by": "the reactants' meeting, so this is only a ceiling, and the need to line up can make the real rate far lower"}, "run_times": ["search over shapes, conformers and spins, with the learned potential OrbMol-v2, 4 runs (6 to 13 atoms): 22 to 32 s each on 4 vCPUs (AMD EPYC, Intel Xeon).", "ωB97X-D3(BJ) relaxations and vibrations, and single points in four functionals, in PySCF, 2 runs (6 to 9 atoms): 1,615 to 2,407 s each on 8 vCPUs (AMD EPYC).", "ωB97X-D3(BJ) relaxations and vibrations, and single points in four functionals, in PySCF, 2 runs (10 to 13 atoms): 243 to 320 s each on 4 vCPUs (AMD EPYC).", "search for a reaction's path, with the learned potential OrbMol-v2 (19 atoms): 229 s on 16 vCPUs (Intel Xeon).", "ωB97X-D3(BJ) single points along a path, in PySCF, 2 runs (19 atoms): 1,572 to 3,047 s each on 16 vCPUs (AMD EPYC, Intel Xeon).", "ωB97X-D3(BJ) relaxation of a complex, its vibrations, and single points in four functionals, in PySCF, 2 runs (19 atoms): 4,925 to 5,456 s each on 16 vCPUs (AMD EPYC).", "CCSD(T) in a triple-zeta basis, and MP2 in that and a quadruple-zeta one, in PySCF, 2 runs (6 to 9 atoms): 2,066 to 2,667 s each on 32 vCPUs (AMD EPYC).", "CCSD(T) in a triple-zeta basis, and MP2 in that and a quadruple-zeta one, in PySCF, 2 runs (10 to 13 atoms): 348 to 398 s each on 8 vCPUs (AMD EPYC)."]}